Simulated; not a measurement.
{"series": "Adsorption of C4F8 on bare oxides", "what_changes": "the oxide", "about": "These values are gathered from the members' own records, and the series may have further members that aren't given here. A pair of members is compared in the methods that have both. The methods disagree on it if two put it in opposite orders, each by more than any stated margin, and it's otherwise too close to tell if one is within that margin. Signs are counted likewise. A percentage is null where the mean size is within the margin. Agreement between methods doesn't show that they're right.", "quantities": [{"quantity": "adsorption energy, in eV", "methods_and_checks": ["Plane-wave PAW DFT, with one adsorbate in a periodic slab's cell. A learned potential proposed the poses, r²SCAN+rVV10 relaxed the best, and the other functionals took its lowest structure, which they relaxed again on metals and left as it was elsewhere, so another form may be lower in them. Each value is for the lowest structure found in which the adsorbate stays whole, counted from the clean slab and the free adsorbate, and is negative for binding. A member that reacted in every start, or in effect in its lowest structure, is missing. Reactions weren't searched for and no barrier was calculated, so a member with no remark on a lower product may be only metastable too. Members can also differ in their cell, as each one's coverage shows, and unlike surfaces in their slab's thickness and in how fully they're ended."], "members": [{"member": "bare MgO(100)", "note": "0.7 per nm²; F partly bonded to the surface's Mg at 2.52 Å; its class is unchecked against measurements", "r²SCAN+rVV10": -0.57, "rev-vdW-DF2": -0.34, "RPBE-D3": -0.27, "HSE06-D3": -0.5, "ωB97M-V": -0.56}, {"member": "bare α-Al₂O₃(0001)", "note": "0.7 per nm²; F bonded to the surface's Al at 2.06 Å; its class is unchecked against measurements", "r²SCAN+rVV10": -0.68, "rev-vdW-DF2": -0.47, "RPBE-D3": -0.35, "HSE06-D3": -0.55, "ωB97M-V": -0.67}, {"member": "bare α-quartz SiO₂(0001), closed by siloxane bridges", "note": "0.7 per nm²; no bond to the surface; its class is unchecked against measurements", "r²SCAN+rVV10": -0.34, "rev-vdW-DF2": -0.24, "RPBE-D3": -0.2, "HSE06-D3": -0.26, "ωB97M-V": -0.34}, {"member": "bare anatase TiO₂(101)", "note": "0.9 per nm²; F bonded to the surface's Ti at 2.44 Å; its class is unchecked against measurements", "r²SCAN+rVV10": -0.51, "rev-vdW-DF2": -0.33, "RPBE-D3": -0.24, "HSE06-D3": -0.41, "ωB97M-V": -0.51}, {"member": "bare Cu₂O(111)", "note": "0.8 per nm²; no bond to the surface; counted from a metastable form of the clean slab; its class is unchecked against measurements", "r²SCAN+rVV10": -0.51, "rev-vdW-DF2": -0.28, "RPBE-D3": -0.26, "HSE06-D3": -0.38, "ωB97M-V": -0.44}, {"member": "bare wurtzite ZnO(10-10)", "note": "0.7 per nm²; no bond to the surface; its class is unchecked against measurements", "r²SCAN+rVV10": -0.59, "rev-vdW-DF2": -0.38, "RPBE-D3": -0.34, "HSE06-D3": -0.44, "ωB97M-V": -0.58}, {"member": "bare β-Ga₂O₃(010)", "note": "0.7 per nm²; F partly bonded to the surface's Ga at 2.31 Å; counted from a metastable form of the clean slab; its class is unchecked against measurements", "r²SCAN+rVV10": -0.67, "rev-vdW-DF2": -0.4, "RPBE-D3": -0.2, "HSE06-D3": -0.45, "ωB97M-V": -0.64}, {"member": "bare bixbyite Y₂O₃(111)", "note": "0.5 per nm²; F bonded to the surface's Y at 2.74 Å; its class is unchecked against measurements", "r²SCAN+rVV10": -0.7, "rev-vdW-DF2": -0.49, "RPBE-D3": -0.33, "HSE06-D3": -0.6, "ωB97M-V": -0.69}, {"member": "bare monoclinic ZrO₂(-111)", "note": "0.8 per nm²; F bonded to the surface's Zr at 2.64 Å; its class is unchecked against measurements", "r²SCAN+rVV10": -0.66, "rev-vdW-DF2": -0.42, "RPBE-D3": -0.24, "HSE06-D3": -0.52, "ωB97M-V": -0.66}, {"member": "bare bixbyite In₂O₃(111)", "note": "0.6 per nm²; no bond to the surface; its class is unchecked against measurements", "r²SCAN+rVV10": -0.63, "rev-vdW-DF2": -0.37, "RPBE-D3": -0.26, "HSE06-D3": -0.47, "ωB97M-V": -0.62}, {"member": "bare rutile SnO₂(110)", "note": "0.8 per nm²; F partly bonded to the surface's Sn at 2.57 Å; its class is unchecked against measurements", "r²SCAN+rVV10": -0.7, "rev-vdW-DF2": -0.44, "RPBE-D3": -0.25, "HSE06-D3": -0.54, "ωB97M-V": -0.73}, {"member": "bare hexagonal La₂O₃(0001)", "note": "0.8 per nm²; F bonded to the surface's La at 2.99 Å; its class is unchecked against measurements", "r²SCAN+rVV10": -0.59, "rev-vdW-DF2": -0.39, "RPBE-D3": -0.26, "HSE06-D3": -0.51, "ωB97M-V": -0.59}, {"member": "bare monoclinic HfO₂(-111)", "note": "0.8 per nm²; F bonded to the surface's Hf at 2.61 Å; its class is unchecked against measurements", "r²SCAN+rVV10": -0.68, "rev-vdW-DF2": -0.41, "RPBE-D3": -0.22, "HSE06-D3": -0.51, "ωB97M-V": -0.67}], "agreement": {"margin": 0.05, "all methods": {"on_each_member's_sign": {"agree": 13, "disagree": 0}, "on_each_pair's_order": {"agree": 14, "disagree": 10, "too_close_to_tell": 54}}, "rev-vdW-DF2 against r²SCAN+rVV10": {"on_each_member's_sign": {"agree": 13, "disagree": 0}, "on_each_pair's_order": {"agree": 41, "disagree": 0, "too_close_to_tell": 37}, "mean_difference": 0.221, "mean_absolute_difference_as_percent_of_the_mean_size": 36.7, "mean_absolute_difference_in_changes_between_members_as_percent_of_their_mean_size": 44.6}, "RPBE-D3 against r²SCAN+rVV10": {"on_each_member's_sign": {"agree": 13, "disagree": 0}, "on_each_pair's_order": {"agree": 18, "disagree": 7, "too_close_to_tell": 53}, "mean_difference": 0.339, "mean_absolute_difference_as_percent_of_the_mean_size": 56.3, "mean_absolute_difference_in_changes_between_members_as_percent_of_their_mean_size": 102.5}, "HSE06-D3 against r²SCAN+rVV10": {"on_each_member's_sign": {"agree": 13, "disagree": 0}, "on_each_pair's_order": {"agree": 39, "disagree": 1, "too_close_to_tell": 38}, "mean_difference": 0.13, "mean_absolute_difference_as_percent_of_the_mean_size": 21.6, "mean_absolute_difference_in_changes_between_members_as_percent_of_their_mean_size": 45.1}, "ωB97M-V against r²SCAN+rVV10": {"on_each_member's_sign": {"agree": 13, "disagree": 0}, "on_each_pair's_order": {"agree": 51, "disagree": 0, "too_close_to_tell": 27}, "mean_difference": 0.01, "mean_absolute_difference_as_percent_of_the_mean_size": 2.4, "mean_absolute_difference_in_changes_between_members_as_percent_of_their_mean_size": 19.3}}}]}